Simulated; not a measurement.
{"series": "Substitutes for Ta, and its vacancy, at the 1/2⟨111⟩ 71° mixed dislocation in Ta", "what_changes": "the defect", "about": "These values are gathered from the members' own records, and the series may have further members that aren't given here. A pair of members is compared in the methods that have both. The methods disagree on it if two put it in opposite orders, each by more than any stated margin, and it's otherwise too close to tell if one is within that margin. Signs are counted likewise. A percentage is null where the mean size is within the margin. Agreement between methods doesn't show that they're right.", "quantities": [{"quantity": "the binding energy at the best place found, in eV (positive for attraction)", "methods_and_checks": ["Plane-wave PAW DFT, on periodic arrays of dislocations 1 to 4 nm apart. PBEsol relaxed the structures, or RPBE those of Fe, Co and Ni, and the other methods are single points. This kind of calculation narrowly missed its check against measurements. r²SCAN gave 9 of 13 bindings within a factor of 1.5 (median error 18%), while H in Al, N in Fe, O in Ta and Ag in Al were 36 to 70% too weak. Differences between like cases had 13 of 16 signs right, but a median error of 53%, where 50% was allowed. That covers only the hosts Al, Fe, Ni, Cu, Ag, Ta and W."], "members": [{"member": "vacancy"}, {"member": "Mg", "PBEsol": 0.26, "RPBE": 0.26}, {"member": "Al", "PBEsol": 0.55, "r²SCAN": 0.6, "RPBE": 0.58}, {"member": "Si", "PBEsol": 1.14, "r²SCAN": 1.22, "RPBE": 1.16}, {"member": "P", "PBEsol": 1.64, "r²SCAN": 1.7, "RPBE": 1.62}, {"member": "S", "PBEsol": 1.79, "RPBE": 1.69}, {"member": "Ar", "PBEsol": 1.05, "r²SCAN": 1.06, "RPBE": 0.93}, {"member": "Sc", "PBEsol": 0.59, "r²SCAN": 0.58, "RPBE": 0.57}, {"member": "Ti", "PBEsol": 0.38, "r²SCAN": 0.36, "RPBE": 0.32}, {"member": "V", "PBEsol": 0.59, "r²SCAN": 0.53, "RPBE": 0.54}, {"member": "Cr", "PBEsol": 0.7, "r²SCAN": 0.67, "RPBE": 0.64}, {"member": "Mn", "PBEsol": 0.82, "r²SCAN": 0.82, "RPBE": 0.76}, {"member": "Fe", "PBEsol": 0.94, "r²SCAN": 0.85, "RPBE": 0.89}, {"member": "Co", "PBEsol": 0.99, "r²SCAN": 0.91, "RPBE": 0.95}, {"member": "Ni", "PBEsol": 0.95, "r²SCAN": 1.04, "RPBE": 0.92}, {"member": "Cu", "PBEsol": 0.82, "r²SCAN": 0.9, "RPBE": 0.79}, {"member": "Zn", "PBEsol": 0.66, "r²SCAN": 0.72, "RPBE": 0.63}, {"member": "Ga", "PBEsol": 0.7, "r²SCAN": 0.75, "RPBE": 0.68}, {"member": "Ge", "PBEsol": 0.91, "r²SCAN": 0.97, "RPBE": 0.91}, {"member": "Y", "PBEsol": 1.09, "r²SCAN": 1.13, "RPBE": 1.07}, {"member": "Zr", "PBEsol": 0.55, "r²SCAN": 0.57, "RPBE": 0.52}, {"member": "Nb", "PBEsol": 0.05, "r²SCAN": 0.05, "RPBE": 0.05}, {"member": "Mo", "PBEsol": 0.12, "r²SCAN": 0.13, "RPBE": 0.14}, {"member": "Ru", "PBEsol": 0.29, "r²SCAN": 0.32, "RPBE": 0.33}, {"member": "Rh", "PBEsol": 0.37, "RPBE": 0.41}, {"member": "Pd", "PBEsol": 0.32, "r²SCAN": 0.4, "RPBE": 0.36}, {"member": "Ag", "PBEsol": 0.16, "r²SCAN": 0.22, "RPBE": 0.19}, {"member": "In", "PBEsol": 0.11, "r²SCAN": 0.07}, {"member": "Sn", "note": "Its record lists doubts.", "PBEsol": 0.12, "r²SCAN": 0.06}, {"member": "Sb", "note": "Its record lists doubts.", "PBEsol": 0.25, "RPBE": 0.3}, {"member": "Hf", "PBEsol": 0.45, "r²SCAN": 0.44}, {"member": "W", "PBEsol": 0.06, "r²SCAN": 0.09, "RPBE": 0.09}, {"member": "Re", "PBEsol": 0.07, "r²SCAN": 0.1, "RPBE": 0.1}, {"member": "Os", "r²SCAN": 0.18, "RPBE": 0.22}, {"member": "Ir", "RPBE": 0.33}, {"member": "Au", "PBEsol": 0.13, "r²SCAN": 0.2, "RPBE": 0.2}, {"member": "Bi", "note": "Its record lists doubts.", "PBEsol": 0.4}]}]}